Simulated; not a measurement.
{"property": "nucleation of a metal on a surface: a small cluster, flat against heaped", "metal": "Pt", "atoms": 5, "substrate": "bare WC(0001), ending in W", "series": ["Pt clusters on bare WC(0001), ending in W, by the number of atoms", "Clusters of 5 atoms on bare WC(0001), ending in W, by the metal", "Clusters of 5 Pt atoms, by the substrate"], "slab": "The slab was cut from the bulk crystal, with 7 atomic layers, and W outermost on both sides. The lowest 3 are held at the bulk's places. Its cell has 84 atoms.", "method": "Plane-wave PAW DFT, with a dipole correction, a 3×3 k-mesh and 0.15 eV of Gaussian smearing, from which the energies are extrapolated to none. r²SCAN+rVV10 (cutoff 570 eV) chose the structures. RPBE (420 eV) and PBEsol (420 eV) relaxed those again wherever they give a value, with no wider search. All are on r²SCAN+rVV10's lattice. In the DFT code each final energy had a search for lower electronic states with collinear spins, which doesn't try every magnetic order. There is no spin–orbit, zero-point or thermal term, and no vibrations were calculated. The free atom is in each method's lowest state, which needn't be the real atom's.", "search": "The learned potentials PET-MAD-S v1.6.0 and PET-OMat-S v1.0.0 (with D3) and a third one relaxed 510 random, grown and altered starts, and any that split or came within 4.3 Å of its periodic image was dropped. r²SCAN+rVV10 at 450 eV on a 2×2 k-mesh shifted off Γ began to relax 22 of their low structures, and went on with 6, of which 3 had the full settings. A potential also chose some of the relaxations' steps, but every structure here ends on DFT's own forces (at most 0.06 eV/Å, or 0.08 in the other relaxed methods).", "definitions": "A cluster is heaped if an atom sits on top of others, or stands over 1.2 Å above one and clearly further from the slab, so an upright one counts. Any other is called flat, and can be tilted, puckered or even three-dimensional. Either may be a saddle. One under which a bond of the slab has parted counts apart, as reacted. Reactions, alloying and defects weren't searched for. But for their difference, the energies are of the lower of flat and heaped, and a positive binding is a gain.", "known_errors": "This method missed our own marks against measurements. In r²SCAN+rVV10, dimers' binding on metals had a median error of 47% (0.09 eV; always guessing the measured median gives 34%), too strong in 6 of 14, with the right sign in 10 of 11 changes over 0.1 eV. Lone atoms' binding, nearly all on metals, had a median error of 26% (0.53 eV; always guessing the measured median gives 15%), too strong in 21 of 26, with the right sign in 48 of 62 changes over 0.1 eV. Whether the flat cluster of six is the lower gave the observed wetting in 50 of 59 pairs, and wrongly said 'wets' in 9 and 'does not wet' in 0, while guessing that metals alone are wetted gets 50. No nitride, silica or passivated face was among these. A search of twice the effort from another seed, on 25 random pairs of this sort, ended over 0.1 eV lower for 8 of 129 structures and as much higher for 1 (by at most 1.2 eV, or 11% of that one's binding against free atoms). It found 6 forms that the first hadn't, and missed 3. With a denser mesh (and a metal one layer thicker) or a wider sheet, the binding per atom of 12 clusters of four against free atoms moved by at most 0.09 eV (2%). Heaped less flat moved by at most 0.11 eV (10% of its mean size), but for one case whose new search missed the lowest heap, by 2.0 eV.", "doubts": ["Some of these results are doubtful; see the notes after them."], "energies_eV": {"heaped less flat, for the whole cluster (positive if flat is lower)": {"r²SCAN+rVV10": 1.82, "RPBE": 1.49, "PBEsol": 1.64}, "binding per atom, against lone adatoms": {"r²SCAN+rVV10": 0.13, "RPBE": 0.02, "PBEsol": 0.12}, "binding of the last atom, against a lone adatom": {"r²SCAN+rVV10": 0.17, "RPBE": 0.03, "PBEsol": 0.15}, "energy per atom over the bulk metal": {"r²SCAN+rVV10": -0.72, "RPBE": -0.88, "PBEsol": -0.68}, "binding per atom, against free atoms": {"r²SCAN+rVV10": 6.83, "RPBE": 5.71, "PBEsol": 7.09}, "binding against two clusters, of 3 and 2 atoms": {"r²SCAN+rVV10": 0.33, "RPBE": 0.14, "PBEsol": 0.27}}, "agreement_on_the_sign": {"heaped less flat, for the whole cluster (positive if flat is lower)": "all 3 methods agree", "binding per atom, against lone adatoms": "too close to tell, as a value is within 0.04 eV of zero"}, "structures_in_r²SCAN+rVV10": {"surface_cell_ang": [[10.07, 0.0], [-5.04, 8.72]], "flat": {"shape": "a line", "raised_atoms": 0, "distances_between_neighbours_ang": [2.82, 2.82, 2.87, 2.87], "each_atom's_nearest_in_the_slab_ang": ["W 2.52, W 2.54, W 2.66", "W 2.57, W 2.58, W 2.67", "W 2.59, W 2.62, W 2.62", "W 2.57, W 2.59, W 2.67", "W 2.52, W 2.54, W 2.66"], "heights_over_the_clean_slab's_highest_atom_but_H_ang": [1.93, 1.99, 1.98, 1.99, 1.93], "largest_move_of_a_slab_atom_but_H_ang": 0.08, "bader_charge_e": -3.6, "atoms'_Hirshfeld_moments_muB": [0.0, 0.0, 0.0, 0.0, 0.0], "moment_of_the_cell_muB": 0.0, "work_function_eV": 3.81, "binding_within_the_cluster_lifted_off_and_frozen_eV": 7.76, "binding_of_that_frozen_cluster_to_the_slab_eV": 26.37, "distance_to_its_periodic_image_ang": 5.0, "atoms_from_its_middle_ang": ["Pt 4.92 -2.86 -0.03", "Pt 2.44 -1.40 0.03", "Pt 0.01 0.01 0.02", "Pt -2.44 1.41 0.03", "Pt -4.93 2.83 -0.03"], "nearest_slab_atoms_ang": ["W -4.23 1.35 -1.95", "W 3.28 -2.99 -1.95", "W -4.23 4.35 -1.94", "W 5.88 -1.49 -1.94", "W 3.34 0.01 -1.93", "W -1.66 2.90 -1.93", "W 0.78 -1.54 -1.95", "W -1.72 -0.10 -1.95", "W 0.85 1.47 -1.94", "W 5.87 -4.43 -1.96", "W -6.78 2.87 -1.96", "C 5.00 -2.96 -3.30", "C -5.06 2.86 -3.30", "C -0.03 -0.05 -3.31", "C 2.48 -1.50 -3.30", "C -2.54 1.40 -3.30"]}, "heaped": {"shape": "three-dimensional", "raised_atoms": 1, "distances_between_neighbours_ang": [2.58, 2.6, 2.6, 2.86, 2.93, 2.96, 2.97], "each_atom's_nearest_in_the_slab_ang": ["W 2.61, W 2.62, W 2.63", "W 2.56, W 2.59, W 2.59", "W 2.52, W 2.56, W 2.60", "W 2.57, W 2.58, W 2.60", "W 3.91"], "heights_over_the_clean_slab's_highest_atom_but_H_ang": [2.02, 1.97, 1.93, 1.96, 3.93], "largest_move_of_a_slab_atom_but_H_ang": 0.07, "bader_charge_e": -2.97, "atoms'_Hirshfeld_moments_muB": [0.0, 0.0, 0.0, 0.0, 0.0], "moment_of_the_cell_muB": 0.0, "work_function_eV": 4.62, "binding_within_the_cluster_lifted_off_and_frozen_eV": 12.29, "binding_of_that_frozen_cluster_to_the_slab_eV": 20.02, "distance_to_its_periodic_image_ang": 5.0, "atoms_from_its_middle_ang": ["Pt -0.19 0.89 -0.34", "Pt -0.19 -2.08 -0.39", "Pt -2.63 2.38 -0.43", "Pt 2.35 -0.57 -0.41", "Pt 0.67 -0.62 1.57"], "nearest_slab_atoms_ang": ["W -1.83 3.83 -2.34", "W 0.64 -3.56 -2.31", "W -1.88 0.83 -2.33", "W 0.66 -0.59 -2.34", "W 3.24 0.88 -2.34", "W -1.90 -2.09 -2.34", "W 3.25 -2.06 -2.33", "W -4.40 2.31 -2.34", "W 0.69 2.37 -2.32", "C -2.69 2.31 -3.70", "C 2.36 -0.60 -3.71", "C -0.18 -2.07 -3.70", "C -0.17 0.86 -3.70"]}}, "lone_adatom": {"binding_against_the_free_atom_eV": {"r²SCAN+rVV10": 6.7, "RPBE": 5.69, "PBEsol": 6.97}, "in_r²SCAN+rVV10": {"each_atom's_nearest_in_the_slab_ang": ["W 2.56, W 2.56, W 2.56"], "heights_over_the_clean_slab's_highest_atom_but_H_ang": [1.92], "largest_move_of_a_slab_atom_but_H_ang": 0.06, "bader_charge_e": -0.77, "atoms'_Hirshfeld_moments_muB": [0.0], "moment_of_the_cell_muB": 0.0, "work_function_eV": 4.68}}, "free_atom's_unpaired_electrons": {"r²SCAN+rVV10": 2.0, "RPBE": 2.0, "PBEsol": 2.0}, "bulk_metal_cohesive_energy_eV": {"r²SCAN+rVV10": 6.11, "RPBE": 4.83, "PBEsol": 6.41}, "clean_slab_in_r²SCAN+rVV10": {"work_function_eV": 5.18}, "other_runs": "Those of the lone adatom, the clean slab and the other references are in this pair's record of two atoms, and each smaller cluster's in its own.", "notes_on_the_results": {"doubts": ["With 4 and 5 Pt a learned potential gave a lower structure that came too near its periodic image, such as an endless chain, so a larger cell may hold a lower and longer shape.", "The program questioned the state or energy of the free atom in PBEsol (fractionally_occupied_shell)."]}, "run_times": ["relaxations with a learned potential, and not DFT, 5 runs (89 atoms): 1 to 21 s each on one shared H100.", "search for a cluster's structures on the learned potential PET-MAD-S v1.6.0 (89 atoms): 617 s on 8 vCPUs (AMD EPYC).", "search for a cluster's structures on the learned potential PET-OMat-S v1.0.0 (89 atoms): 171 s on 8 vCPUs (Intel Xeon).", "r²SCAN+rVV10 points of a first look at a cluster, in the DFT code, 10 runs (89 atoms): 71 to 231 s each on 8 vCPUs (AMD EPYC, AMD EPYC 9755, Intel Xeon).", "r²SCAN+rVV10 points of a first look at a cluster (first steps chosen on PET-MAD-S v1.6.0, corrected to them), in the DFT code, 7 runs (89 atoms): 75 to 137 s each on 8 vCPUs (AMD EPYC, AMD EPYC 9755, Intel Xeon).", "r²SCAN+rVV10 points of a first look at a cluster (first steps chosen on PET-OMat-S v1.0.0, corrected to them), in the DFT code, 5 runs (89 atoms): 77 to 566 s each on 8 vCPUs (AMD EPYC, AMD EPYC 9755, Intel Xeon).", "r²SCAN+rVV10 points that relax a cluster (first steps chosen on PET-MAD-S v1.6.0, corrected to them), in the DFT code, 2 runs (89 atoms): 73 to 120 s each on 8 vCPUs (AMD EPYC 9755).", "r²SCAN+rVV10 points that relax a cluster, with the search for lower states, in the DFT code (89 atoms): 913 s on 16 vCPUs (Intel Xeon 6975P-C).", "r²SCAN+rVV10 points that relax a cluster, with the search for lower states (first steps chosen on PET-MAD-S v1.6.0, corrected to them), in the DFT code, 2 runs (89 atoms): 739 to 758 s each on 16 vCPUs (AMD EPYC).", "RPBE points that relax a cluster, with the search for lower states, in the DFT code (89 atoms): 298 s on 16 vCPUs (Intel Xeon).", "PBEsol points that relax a cluster, with the search for lower states, in the DFT code (89 atoms): 349 s on 16 vCPUs (Intel Xeon).", "r²SCAN+rVV10 single points of a cluster lifted off its slab, with the search for lower states, in the DFT code, 2 runs (5 atoms): 1,460 to 1,774 s each on 8 vCPUs (AMD EPYC, Intel Xeon).", "RPBE points that relax a cluster, with the search for lower states (first steps chosen on PET-MAD-S v1.6.0, corrected to them), in the DFT code (89 atoms): 305 s on 16 vCPUs (AMD EPYC).", "PBEsol points that relax a cluster, with the search for lower states (first steps chosen on PET-MAD-S v1.6.0, corrected to them), in the DFT code (89 atoms): 586 s on 16 vCPUs (Intel Xeon)."]}